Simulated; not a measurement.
{"formula": "Ra6ThO8", "space_group": "Fm-3m", "property": "effective masses", "method": {"name": "r²SCAN without spin–orbit coupling or phonons, as the bare bands' conductivity masses, averaged over each edge's carriers at 300 K", "program": "The DFT code and BoltzTraP2 26.3.1", "known_error": "We have no test on the bands of thorium, whose masses depend strongly on the functional."}, "notes": ["The distance to the next band is the least at one k-point, among the states within 0.1 eV of the edge.", "In reality an actinide's 5f bands are much changed by spin–orbit coupling and by correlation, which are left out, so the figures for any edge that is made of them are only a rough guide.", "The remaining notes are on the crystal's structure and ground state.", "Nearly all the compounds of Ra from which the hull is built are copies of like elements' compounds, so a missing competing phase is likelier than usual.", "The gap in r²SCAN is typically 20 to 30% too narrow, by our tests.", "With spin–orbit coupling a gap in r²SCAN is usually too narrow, so it needn't be nearer the real one than the gap without."], "values": {"electron_mass_mₑ": 0.5, "electron_density_of_states_mass_mₑ": 0.48, "effective_density_of_conduction_states_at_300_K_per_cm3": 8.3e+18, "conduction_bottom_at": "Γ", "distance_to_the_next_conduction_band_eV": 0.34, "hole_mass_mₑ": 1.1, "hole_density_of_states_mass_mₑ": 3.5, "effective_density_of_valence_states_at_300_K_per_cm3": 1.6e+20, "valence_top_at": "Γ", "distance_to_the_next_valence_band_eV": 0.0}, "structure": {"cell": {"a": 11.296}, "sites": [["Ra", "24d", 0, 0.25, 0.25], ["Th", "4a", 0, 0, 0], ["O", "8c", 0.25, 0.25, 0.25], ["O", "24e", 0.2079, 0, 0]], "relaxed_in": "r²SCAN", "starting_structure": "a guess, made by putting other elements into another crystal's structure, with its cell estimated from like compounds, by learned potentials and a fit to DFT's volumes"}, "ground_state": {"method": "r²SCAN", "program": "dft", "energy_above_hull_meV_per_atom": 25, "magnetic_order": "none"}, "notes_on_the_results": {"notes": ["Three bands meet at the valence top, to within 5 meV."]}, "run_times": {"this_property": ["r²SCAN single point with band energies (15 atoms, 3×3×3 k-mesh, bands at 16 k-points): 27 s on 4 vCPUs (Intel Xeon).", "r²SCAN single point with band energies, 5 runs (15 atoms, 3×3×3 k-mesh): from 11 s (bands at 45 k-points) to 83 s (bands at 320 k-points) on 16 vCPUs, summing to 3.0 min.", "BoltzTraP2, band interpolation and Boltzmann transport (15 atoms, 10 bands, 336 irreducible k-points): 9 s on 4 vCPUs (AMD EPYC).", "Together these used 50 vCPU-minutes."]}}